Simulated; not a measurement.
{"property": "how strain changes a point defect's energies", "host": "zinc-blende BAs", "formula": "BAs", "defect": "Si on a site of B paired with an interstitial H", "symbol": "Si_B–H_i", "method": "Plane-wave PAW DFT, in a supercell of 256 sites with one k-point away from Γ, Gaussian smearing of 0.01 eV and no symmetry, at 0 K and without vibrations, dispersion or spin–orbit coupling. Each charge starts from its own lowest site, structure and spin, which a search of many sites, rebonded shapes and random moves had found in r²SCAN and HSE06, without strain and with an older build. HSE06 relaxed the atoms to 0.005 eV/Å without strain, and to 0.01 at each strain of the series. DD-r²SCAN and r²SCAN each moved the atoms again, without strain. Each method has its own lattice and elastic constants, and its cutoff's middle is 510 eV in HSE06, 570 eV in DD-r²SCAN and 570 eV in r²SCAN. DD-r²SCAN is a dielectric-dependent global hybrid on r²SCAN, whose 10.7% of exact exchange is the inverse of r²SCAN's optical permittivity. G₀W₀ gives only the slope of the host's gap, on r²SCAN's orbitals and lattice and among 6×6×6 k-points. Each relaxed cell was searched for lower electronic states. A strained one starts from the unstrained structure and magnetic order, so another form may come lower under strain. Dipoles come from the stress less the perfect supercell's, averaged over the defect's own symmetry.", "known_error": "Against measurements, and as a share of their mean size, HSE06 missed the volumes of 12 dopants in Si, Ge, GaAs and diamond by 20% on average, the pressure shifts of 16 levels in Si, Ge, GaAs and InP by 19%, and the traceless dipoles of 6 defects in Si and diamond by 26%, with every clear sign right. Most of those levels' shifts are largely the band's own. No other host was checked, and so no oxide or nitride.", "definitions": "Strain and stress are positive in tension. The conventional cell's a lies along x and its b in the plane of x and y, and tensors are listed as xx, yy, zz, yz, xz and xy. The elastic dipole is minus the formation energy's slope in the strain, with the atoms' chemical potentials fixed. The relaxation volume is that energy's slope in the pressure, where 1 Å³ is 6.24 meV/GPa. It's the crystal's change of volume at a fixed number of sites. An atom's listed neighbours are only its nearest, and may leave out bonds that are over about a tenth longer. Under biaxial strain the crystal is a film on the named plane with a free face, and under uniaxial stress a bar along the named direction with free sides, both by linear elasticity. Slopes are for the printed orientation under each equivalent plane or direction. The series takes at each sign the one that lowers the energy most, as if the defect could turn.", "notes": [], "host_crystal": {"space_group": "F-43m", "a_b_c_Å": {"HSE06": [4.771, 4.771, 4.771], "DD-r²SCAN": [4.773, 4.773, 4.773], "r²SCAN": [4.784, 4.784, 4.784]}, "volume_per_atom_Å3": {"HSE06": 13.58, "DD-r²SCAN": 13.59, "r²SCAN": 13.69}, "bulk_modulus_GPa": {"HSE06": 146, "DD-r²SCAN": 145, "r²SCAN": 141}, "elastic_constants_in_HSE06_GPa": {"C11": 296, "C12": 70, "C44": 160}, "band_gap_eV": {"HSE06": 1.82, "DD-r²SCAN": 1.87, "r²SCAN": 1.38}, "gap_under_pressure_meV_per_GPa": {"HSE06": -6.6, "DD-r²SCAN": -6.5, "r²SCAN": -7.1, "G₀W₀": -5.5}}, "states": [{"charge": 0, "net_spin_μB": 0, "structure_in_HSE06": {"point_group_within_0.04_Å": "3m", "in_words": "One H lies between the sites, with 1 Si at 1.53 Å. One Si has 1 H at 1.53 Å, 3 As at 2.27 Å and 1 As at 2.43 Å, and lies 0.31 Å from a site of B, which in the perfect crystal has 4 neighbours at a mean 2.07 Å.", "nearest_atoms_Å": ["H 0.44 0.44 -0.44", "Si -0.44 -0.44 0.44", "As 0.71 0.71 2.02", "As 0.71 -2.02 -0.71", "As -2.02 0.71 -0.71", "As -1.84 -1.84 1.84"]}, "Bader_charges_and_volumes_in_HSE06": "H -0.68 e and 5.2 Å³; Si +2.16 e and 7.4 Å³; the perfect host's As -0.20 e and 18.5 Å³; the perfect host's B +0.20 e and 8.7 Å³", "elastic_dipole_eV": {"HSE06": [14.4, 14.4, 14.4, 2.9, 2.9, -2.9], "DD-r²SCAN": [14.5, 14.5, 14.5, 2.9, 2.9, -2.9], "r²SCAN": [14.2, 14.2, 14.2, 2.9, 2.9, -2.9]}, "relaxation_volume_Å3": {"HSE06": 15.8, "DD-r²SCAN": 16.1, "r²SCAN": 16.2}, "slopes_of_the_formation_energy": {"meV_per_%_of_biaxial_strain": {"(0 0 1), (0 1 0), (1 0 0)": {"HSE06": -219, "DD-r²SCAN": -223, "r²SCAN": -219}}, "meV_per_%_of_strain_under_uniaxial_stress": {"[1 1 0], [1 0 -1], [0 1 -1]": {"HSE06": -77, "DD-r²SCAN": -80, "r²SCAN": -79}, "[1 -1 0], [0 1 1], [1 0 1]": {"HSE06": -137, "DD-r²SCAN": -140, "r²SCAN": -137}}}}], "agreement_of_the_methods": "Each of the defect's volumes and slopes has 3 methods. Of the 4 that aren't close to zero, they agree on every sign, and their range is a median 2% of the largest size.", "series_in_HSE06": {"hydrostatic_pressure": {"volume_change_%": [-1.5, 0.0, 1.5], "pressure_GPa": [2.26, 0.0, -2.11], "band_gap_eV": [1.805, 1.819, 1.834], "charge_0": {"change_in_formation_energy_meV": [219, 0, -212], "mean_distance_from_H_to_its_1_nearest_Si_Å": [1.531, 1.531, 1.531], "mean_distance_from_Si_to_its_1_nearest_H_Å": [1.531, 1.531, 1.531]}}, "biaxial_strain_on_(0 0 1)_unless_another_is_named": {"strain_%": [-2.0, -1.0, 0.0, 1.0, 2.0], "stress_GPa": [-7.17, -3.45, 0.0, 3.2, 6.18], "volume_change_per_unit_strain": 1.52, "band_gap_eV": [1.548, 1.685, 1.819, 1.604, 1.396], "charge_0": {"change_in_formation_energy_meV": [440, 220, 0, -218, -434], "mean_distance_from_H_to_its_1_nearest_Si_Å": [1.53, 1.531, 1.531, 1.532, 1.532], "mean_distance_from_Si_to_its_1_nearest_H_Å": [1.53, 1.531, 1.531, 1.532, 1.532]}}, "uniaxial_stress_along_[1 1 0]_unless_another_is_named": {"strain_%": [-1.0, 0.0, 1.0], "stress_GPa": [-3.36, 0.0, 3.17], "volume_change_per_unit_strain": 0.75, "band_gap_eV": [1.709, 1.819, 1.705], "charge_0": {"direction": ["[1 1 0]", null, "[1 -1 0]"], "change_in_formation_energy_meV": [77, 0, -139], "mean_distance_from_H_to_its_1_nearest_Si_Å": [1.53, 1.531, 1.53], "mean_distance_from_Si_to_its_1_nearest_H_Å": [1.53, 1.531, 1.53]}}}, "run_times": ["HSE06 relaxation and search for lower states of the perfect supercell, in the DFT code (256 atoms): 62 s on one H200.", "HSE06 relaxation and search for lower states, in the DFT code (257 atoms): 67 s on one H100.", "HSE06 relaxations and searches for lower states under strain of the perfect supercell, in the DFT code, 4 runs (256 atoms): 101 to 193 s each on one H200.", "HSE06 relaxations and searches for lower states under strain, in the DFT code (257 atoms): 466 s on one H100.", "DD-r²SCAN relaxation and search for lower states of the perfect supercell, in the DFT code (256 atoms): 87 s on one H200.", "DD-r²SCAN relaxation and search for lower states, in the DFT code (257 atoms): 84 s on one H100.", "r²SCAN relaxation and search for lower states of the perfect supercell, in the DFT code (256 atoms): 246 s on 32 vCPUs (AMD EPYC).", "r²SCAN relaxation and search for lower states, in the DFT code (257 atoms): 255 s on 32 vCPUs (AMD EPYC)."]}